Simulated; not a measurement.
{"formula": "LaAs3O9", "space_group": "C222_1", "property": "Raman spectrum", "method": {"name": "harmonic modes at Γ, from force constants, Born charges and Raman tensors by perturbation theory in r²SCAN, with Placzek's formula for a powder's areas at 532 nm and 300 K, off resonance", "program": "The DFT code, with our own scripts for the modes, their symmetries and their areas", "known_error": "In our tests on 40 insulators, half of 110 measured Raman lines were met within 1.4%, and nine in ten within 7%; the line of largest area was the one that is measured strongest in 8 of 10 crystals (whose spectra we took from memory), and no efficiency was set against a measured one."}, "notes": ["Strongest means of largest area. Widths aren't calculated, and a narrow line may stand taller.", "Only a few kinds of bond are examined in naming a mode's motion, so it may also stretch others.", "Stability away from Γ wasn't calculated.", "The remaining notes are on the crystal's structure and ground state.", "The gap in r²SCAN is typically 20 to 30% too narrow, by our tests."], "caution": "Some of these results are doubtful; see the notes after them.", "structure": {"cell": {"a": 9.034, "b": 11.713, "c": 7.653}, "sites": [["La", "4a", 0.1201, 0, 0], ["As", "4a", 0.7478, 0, 0], ["As", "8c", 0.0188, 0.3241, 0.4561], ["O", "4b", 0, 0.3879, 0.25], ["O", "8c", 0.0097, 0.1868, 0.0471], ["O", "8c", 0.1339, 0.3874, 0.9391], ["O", "8c", 0.1485, 0.025, 0.6742], ["O", "8c", 0.1716, 0.3733, 0.5411]], "relaxed_in": "r²SCAN", "starting_structure": "a guess, made by putting other elements into another crystal's structure, and relaxing or resizing it with learned potentials"}, "values": {"lines_allowed_by_symmetry": 75, "strongest_line_cm-1": 974, "strongest_line_percent_of_area": 22, "strongest_line_efficiency_1e-9_per_cm_per_sr": 150, "total_efficiency_1e-9_per_cm_per_sr": 690, "lines": [{"frequency_cm-1": 12, "symmetry": "B2", "area_percent_of_strongest": null, "kinetic_energy_and_motion": "O 91%"}, {"frequency_cm-1": 27, "symmetry": "B1", "area_percent_of_strongest": null, "kinetic_energy_and_motion": "O 53%, La 24%, As 24%"}, {"frequency_cm-1": 41, "symmetry": "B1", "area_percent_of_strongest": null, "kinetic_energy_and_motion": "O 70%, As 28%"}, {"frequency_cm-1": 50, "symmetry": "B3", "area_percent_of_strongest": null, "kinetic_energy_and_motion": "As 54%, O 46%"}, {"frequency_cm-1": 66, "symmetry": "A", "area_percent_of_strongest": 10, "kinetic_energy_and_motion": "La 37%, As 36%, O 27%"}, {"frequency_cm-1": 73, "symmetry": "B1", "area_percent_of_strongest": "<1", "kinetic_energy_and_motion": "O 43%, As 41%, La 16%"}, {"frequency_cm-1": 82, "symmetry": "B1", "area_percent_of_strongest": 1, "kinetic_energy_and_motion": "La 45%, As 32%, O 23%"}, {"frequency_cm-1": 86, "symmetry": "B2", "area_percent_of_strongest": 4, "kinetic_energy_and_motion": "La 60%, As 26%"}, {"frequency_cm-1": 104, "symmetry": "B1", "area_percent_of_strongest": 3, "kinetic_energy_and_motion": "O 66%, La 18%, As 17%"}, {"frequency_cm-1": 105, "symmetry": "B2", "area_percent_of_strongest": 3, "kinetic_energy_and_motion": "As 45%, O 33%, La 22%"}, {"frequency_cm-1": 109, "symmetry": "B3", "area_percent_of_strongest": 1, "kinetic_energy_and_motion": "O 67%, La 18%, As 16%"}, {"frequency_cm-1": 113, "symmetry": "A", "area_percent_of_strongest": 8, "kinetic_energy_and_motion": "As 38%, O 37%, La 26%"}, {"frequency_cm-1": 134, "symmetry": "B3", "area_percent_of_strongest": "<1", "kinetic_energy_and_motion": "O 52%, As 30%, La 18%"}, {"frequency_cm-1": 140, "symmetry": "A", "area_percent_of_strongest": 5, "kinetic_energy_and_motion": "O 78%, As 21%"}, {"frequency_cm-1": 144, "symmetry": "B2", "area_percent_of_strongest": "<1", "kinetic_energy_and_motion": "O 68%, As 24%"}, {"frequency_cm-1": 155, "symmetry": "B1", "area_percent_of_strongest": "<1", "kinetic_energy_and_motion": "O 56%, La 33%"}, {"frequency_cm-1": 165, "symmetry": "B2", "area_percent_of_strongest": 2, "kinetic_energy_and_motion": "O 53%, La 34%"}, {"frequency_cm-1": 166, "symmetry": "B1", "area_percent_of_strongest": 1, "kinetic_energy_and_motion": "O 51%, As 32%, La 17%"}, {"frequency_cm-1": 171, "symmetry": "B3", "area_percent_of_strongest": 4, "kinetic_energy_and_motion": "O 79%, La 17%"}, {"frequency_cm-1": 179, "symmetry": "A", "area_percent_of_strongest": "<1", "kinetic_energy_and_motion": "O 82%, As 17%"}, {"frequency_cm-1": 179, "symmetry": "B2", "area_percent_of_strongest": 3, "kinetic_energy_and_motion": "O 37%, La 33%, As 31%"}, {"frequency_cm-1": 183, "symmetry": "A", "area_percent_of_strongest": 9, "kinetic_energy_and_motion": "O 41%, As 30%, La 29%"}, {"frequency_cm-1": 191, "symmetry": "B1", "area_percent_of_strongest": "<1", "kinetic_energy_and_motion": "O 77%"}, {"frequency_cm-1": 192, "symmetry": "B3", "area_percent_of_strongest": 1, "kinetic_energy_and_motion": "O 52%, As 37%"}, {"frequency_cm-1": 202, "symmetry": "B2", "area_percent_of_strongest": "<1", "kinetic_energy_and_motion": "O 64%, As 33%"}, {"frequency_cm-1": 212, "symmetry": "B3", "area_percent_of_strongest": 3, "kinetic_energy_and_motion": "O 94%"}, {"frequency_cm-1": 219, "symmetry": "A", "area_percent_of_strongest": 14, "kinetic_energy_and_motion": "O 84%"}, {"frequency_cm-1": 234, "symmetry": "B1", "area_percent_of_strongest": 9, "kinetic_energy_and_motion": "O 76%, As 23%"}, {"frequency_cm-1": 235, "symmetry": "B2", "area_percent_of_strongest": 3, "kinetic_energy_and_motion": "O 80%, As 19%"}, {"frequency_cm-1": 236, "symmetry": "B3", "area_percent_of_strongest": 4, "kinetic_energy_and_motion": "O 76%, As 24%"}, {"frequency_cm-1": 253, "symmetry": "A", "area_percent_of_strongest": 13, "kinetic_energy_and_motion": "O 84%, As 15%"}, {"frequency_cm-1": 261, "symmetry": "A", "area_percent_of_strongest": 26, "kinetic_energy_and_motion": "O 70%, As 30%"}, {"frequency_cm-1": 262, "symmetry": "B3", "area_percent_of_strongest": "<1", "kinetic_energy_and_motion": "O 85%"}, {"frequency_cm-1": 270, "symmetry": "B2", "area_percent_of_strongest": "<1", "kinetic_energy_and_motion": "O 64%, As 32%"}, {"frequency_cm-1": 274, "symmetry": "B1", "area_percent_of_strongest": 5, "kinetic_energy_and_motion": "O 77%, As 23%"}, {"frequency_cm-1": 289, "symmetry": "B1", "area_percent_of_strongest": 1, "kinetic_energy_and_motion": "O 53%, As 39%"}, {"frequency_cm-1": 295, "symmetry": "B2", "area_percent_of_strongest": "<1", "kinetic_energy_and_motion": "O 87%"}, {"frequency_cm-1": 295, "symmetry": "B1", "area_percent_of_strongest": 2, "kinetic_energy_and_motion": "O 76%, As 24%"}, {"frequency_cm-1": 298, "symmetry": "B2", "area_percent_of_strongest": 1, "kinetic_energy_and_motion": "O 76%, As 23%"}, {"frequency_cm-1": 311, "symmetry": "A", "area_percent_of_strongest": 3, "kinetic_energy_and_motion": "O 77%, As 23%"}, {"frequency_cm-1": 315, "symmetry": "B3", "area_percent_of_strongest": 2, "kinetic_energy_and_motion": "O 78%, As 22%"}, {"frequency_cm-1": 321, "symmetry": "B1", "area_percent_of_strongest": 3, "kinetic_energy_and_motion": "O 80%, As 20%"}, {"frequency_cm-1": 328, "symmetry": "A", "area_percent_of_strongest": 11, "kinetic_energy_and_motion": "O 84%, As 15%"}, {"frequency_cm-1": 339, "symmetry": "B3", "area_percent_of_strongest": "<1", "kinetic_energy_and_motion": "O 70%, As 27%"}, {"frequency_cm-1": 342, "symmetry": "B2", "area_percent_of_strongest": "<1", "kinetic_energy_and_motion": "O 60%, As 39%"}, {"frequency_cm-1": 352, "symmetry": "B3", "area_percent_of_strongest": "<1", "kinetic_energy_and_motion": "O 79%, As 21%"}, {"frequency_cm-1": 372, "symmetry": "A", "area_percent_of_strongest": 9, "kinetic_energy_and_motion": "O 61%, As 37%"}, {"frequency_cm-1": 384, "symmetry": "B2", "area_percent_of_strongest": "<1", "kinetic_energy_and_motion": "O 72%, As 27%"}, {"frequency_cm-1": 386, "symmetry": "A", "area_percent_of_strongest": 8, "kinetic_energy_and_motion": "O 78%, As 22%"}, {"frequency_cm-1": 395, "symmetry": "B1", "area_percent_of_strongest": 5, "kinetic_energy_and_motion": "O 75%, As 24%"}, {"frequency_cm-1": 402, "symmetry": "B3", "area_percent_of_strongest": 1, "kinetic_energy_and_motion": "O 73%, As 27%"}, {"frequency_cm-1": 498, "symmetry": "B3", "area_percent_of_strongest": "<1", "kinetic_energy_and_motion": "O 77%, As 23%"}, {"frequency_cm-1": 499, "symmetry": "A", "area_percent_of_strongest": 66, "kinetic_energy_and_motion": "O 75%, As 25%"}, {"frequency_cm-1": 520, "symmetry": "B2", "area_percent_of_strongest": "<1", "kinetic_energy_and_motion": "O 68%, As 31%"}, {"frequency_cm-1": 546, "symmetry": "B1", "area_percent_of_strongest": "<1", "kinetic_energy_and_motion": "O 64%, As 36%"}, {"frequency_cm-1": 552, "symmetry": "A", "area_percent_of_strongest": 1, "kinetic_energy_and_motion": "O 72%, As 28%"}, {"frequency_cm-1": 579, "symmetry": "B2", "area_percent_of_strongest": "<1", "kinetic_energy_and_motion": "O 66%, As 34%"}, {"frequency_cm-1": 766, "symmetry": "B1", "area_percent_of_strongest": "<1", "kinetic_energy_and_motion": "O 93%; stretches As–O"}, {"frequency_cm-1": 795, "symmetry": "B3", "area_percent_of_strongest": 1, "kinetic_energy_and_motion": "O 89%; stretches As–O"}, {"frequency_cm-1": 797, "symmetry": "B2", "area_percent_of_strongest": "<1", "kinetic_energy_and_motion": "O 90%; stretches As–O"}, {"frequency_cm-1": 825, "symmetry": "A", "area_percent_of_strongest": 21, "kinetic_energy_and_motion": "O 87%; stretches As–O"}, {"frequency_cm-1": 830, "symmetry": "B1", "area_percent_of_strongest": 8, "kinetic_energy_and_motion": "O 88%; stretches As–O"}, {"frequency_cm-1": 866, "symmetry": "B1", "area_percent_of_strongest": "<1", "kinetic_energy_and_motion": "O 78%, As 22%; stretches As–O"}, {"frequency_cm-1": 868, "symmetry": "B3", "area_percent_of_strongest": "<1", "kinetic_energy_and_motion": "O 89%; stretches As–O"}, {"frequency_cm-1": 885, "symmetry": "B2", "area_percent_of_strongest": 4, "kinetic_energy_and_motion": "O 78%, As 22%; stretches As–O"}, {"frequency_cm-1": 894, "symmetry": "B3", "area_percent_of_strongest": "<1", "kinetic_energy_and_motion": "O 94%; stretches As–O"}, {"frequency_cm-1": 897, "symmetry": "A", "area_percent_of_strongest": 23, "kinetic_energy_and_motion": "O 96%; stretches As–O"}, {"frequency_cm-1": 933, "symmetry": "B1", "area_percent_of_strongest": 11, "kinetic_energy_and_motion": "O 96%; stretches As–O"}, {"frequency_cm-1": 944, "symmetry": "A", "area_percent_of_strongest": 27, "kinetic_energy_and_motion": "O 79%, As 21%; stretches As–O"}, {"frequency_cm-1": 946, "symmetry": "B2", "area_percent_of_strongest": "<1", "kinetic_energy_and_motion": "O 90%; stretches As–O"}, {"frequency_cm-1": 946, "symmetry": "B3", "area_percent_of_strongest": "<1", "kinetic_energy_and_motion": "O 83%, As 17%; stretches As–O"}, {"frequency_cm-1": 949, "symmetry": "B3", "area_percent_of_strongest": "<1", "kinetic_energy_and_motion": "O 89%; stretches As–O"}, {"frequency_cm-1": 953, "symmetry": "B1", "area_percent_of_strongest": "<1", "kinetic_energy_and_motion": "O 77%, As 23%; stretches As–O"}, {"frequency_cm-1": 959, "symmetry": "B2", "area_percent_of_strongest": "<1", "kinetic_energy_and_motion": "O 79%, As 21%; stretches As–O"}, {"frequency_cm-1": 974, "symmetry": "A", "area_percent_of_strongest": 100, "kinetic_energy_and_motion": "O 89%; stretches As–O"}], "optical_modes_by_where_symmetry_allows_them": {"Raman": "18A", "Raman and infrared": "20B1 + 19B2 + 18B3"}, "mean_electronic_permittivity": 3.0}, "ground_state": {"method": "r²SCAN", "program": "dft", "energy_above_hull_meV_per_atom": 31, "magnetic_order": "none"}, "notes_on_the_results": {"notes": ["Its lines under 50 cm⁻¹ aren't counted among the strongest, in the shares or in the efficiencies. They lie close to the laser's own line, and their areas go nearly as the inverse square of an unsure frequency. As calculated, and in percent of the strongest line above 50 cm⁻¹, those areas are 13 at 12, 13 at 27, 4 at 41 and 1 at 50 cm⁻¹.", "The line at 499 cm⁻¹ is 66% as strong as the strongest, so the calculation's error could make them change places.", "In the vibration at 974 cm⁻¹, with the largest move of an atom taken as 0.1 Å, the first-order changes of length include −0.03 to +0.12 Å for As–O (1.63 to 1.76 Å long, and changing most at 1.63) and −0.10 to 0.00 Å for La–O (2.42 to 2.78 Å long, and changing most at 2.43).", "For the three strongest lines above 50 cm⁻¹, the sites with at least 15% of the kinetic energy are: O2 (68%) in the A line at 974 cm⁻¹; O3 (49%) and As2 (16%) in the A line at 499 cm⁻¹; O5 (67%) and As2 (21%) in the A line at 944 cm⁻¹. An element's sites are numbered in the structure's order.", "The lowest frequency is too near zero to tell whether the crystal would distort, since for such a vibration a real one under 20 cm⁻¹ can't be told from an imaginary one.", "The polar mode at 12 cm⁻¹ is so soft that a small error in the forces would move it far.", "Polar modes are given at their transverse frequencies, with only the Raman area that is scattered within about 15 cm⁻¹ of those. Their longitudinal and oblique waves scatter at other frequencies, up to 1027 cm⁻¹, and are left out of the lines, the total and the shares.", "The remaining notes are on the crystal's structure and ground state.", "Learned potentials relaxed some other structures of this formula and put them higher, and DFT didn't calculate them, so one may still be lower."]}, "run_times": {"this_property": ["r²SCAN DFPT Γ-point phonons, permittivity and Born charges with their ground state (26 atoms, 3×3×3 k-mesh, further k-points of its own for the field's response): 60 s on 16 vCPUs (AMD EPYC).", "r²SCAN DFPT Raman tensors and χ⁽²⁾ with their ground state (26 atoms, 18 k-points, 4×4×4 k-mesh for the density and further k-points of its own for the field's response): 7.3 min on 16 vCPUs (Intel Xeon).", "Together these used 2.2 vCPU-hours."]}}